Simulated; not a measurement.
{"material": "Fm-3m HfO₂(111) on Pnnm RuAs₂(010)", "family": "junctions of semiconductors and insulators", "design": {"substrate": "RuAs2", "film": "HfO2 Fm-3m", "fit": 1}, "method": "One abrupt interface between two stoichiometric slabs in vacuum, at 0 K, with the film strained to the substrate. Indices are on the axes of each space group's standard setting. Each crystal was relaxed beforehand in r²SCAN+rVV10 in VASP. The learned potential PET-MAD ranked its faces and endings, and with D3 chose the arrangement, and but for magnetic metals and some other magnets set the film's thinning and inner displacements and each slab's far face, which DFT holds as they are. r²SCAN+rVV10 in our DFT code (PAW, 480 eV, dipole correction) relaxed up to 6 Å on each side of the interface, and the same atoms of each slab alone, for up to three pairs of endings. The values are those of the pair with the highest work of separation less the cost of its two cuts, which is the potential's less what the bare slabs gain in DFT. Band edges are those of the unstrained bulk crystals in HSE06, plus any spin–orbit shift from r²SCAN in VASP, lined up by the atoms' potentials in each slab's middle, and followed to the interface along any field there.", "check_against_measurements": {"summary": "The valence offsets were compared with published measurements on 103 pairs, whatever face was measured, and the conduction offsets on 40, many of them derived from measured gaps. They were 0.91 and 0.93 eV off (root mean square). Half of the valence offsets were within 0.38 eV, but 19 missed by over 1 eV, and the worst by 3.9 eV. Sorted afterwards, those with a face that is said to be made neutral by a partly filled plane, or with a warning of a field, did no better than predicting no change, and those with a gap of over 6 eV were about 1.2 eV off. The work and the dipole are unchecked. About a fifth of the library was added after this comparison: most of its magnets, ordered alloys and semimetals, every crystal of over 24 atoms, and those with Pr, Nd or a noble gas.", "properties": {"valence offset": {"bar": "missed, with a mean error in a change of 0.92 eV, against a bar of 0.35 and 1.76 for predicting no change", "least_change_taken_as_resolved": "0.95 eV"}, "conduction offset": {"bar": "missed, with a mean error in a change of 0.70 eV, against a bar of 0.35 and 1.42 for predicting no change", "least_change_taken_as_resolved": "0.95 eV"}}}, "known_limit": "Our DFT code often warns that a k-mesh, which is shifted off Γ, lacks the crystal's symmetry. For 107 bulk crystals with that warning, the HSE06 gaps were within 0.1 eV of VASP's. Its effect on the slabs is untested.", "warnings": ["Nothing tests how far the two crystals would react in time, or whether this interface could be grown. Other faces, endings or oxygen contents can give very different values."], "substrate": {"formula": "RuAs2", "space_group": "Pnnm", "lattice_lengths_A": [5.427, 6.193, 2.992], "face": "(010)", "cells_in_the_ending": 1, "outer_planes_before_relaxing": "As, Ru at 0.8 Å, As at 1.7 Å", "on_the_relaxed_bare_face": "each element's outermost atom lies at a depth of 0.0 Å for As and 1.0 Å for Ru", "hse06_gap_eV": 1.0, "r2scan_rvv10_gap_without_spin_orbit_coupling_eV": 0.62, "spin_orbit_coupling_included": true, "bare_ionisation_energy_eV": 5.89, "bare_electron_affinity_eV": 4.89}, "film": {"formula": "HfO2", "space_group": "Fm-3m", "lattice_lengths_A": [5.038, 5.038, 5.038], "face": "(111)", "cells_in_the_ending": 1, "outer_planes_before_relaxing": "O, Hf at 0.7 Å, O at 1.5 Å, O at 2.9 Å", "on_the_relaxed_bare_face": "each element's outermost atom lies at a depth of 0.0 Å for O and 0.8 Å for Hf", "note": "The lattice lengths are the unstrained crystal's, and the bare levels the strained film's.", "hse06_gap_eV": 5.43, "r2scan_rvv10_gap_without_spin_orbit_coupling_eV": 4.29, "spin_orbit_coupling_included": true, "bare_ionisation_energy_eV": 7.93, "bare_electron_affinity_eV": 2.5}, "fit": "3 cells of HfO₂(111) on 2 of RuAs₂(010), with [11-2] along [001], in 32.5 Å² and 111 atoms; the film is strained by +1.6% and −3.0% in the plane and +1.1% along its normal", "values": {"valence_offset_eV": -2.0, "conduction_offset_eV": 2.44, "work_of_separation_J_per_m2": 0.75, "shortest_distance_across_A": 2.25, "interface_dipole_eV": 0.04, "alignment": "straddling (type I), with the lower conduction edge in RuAs₂ and the higher valence edge in RuAs₂"}, "standard_errors": {}, "definitions": {"valence_offset_eV": "The film's valence edge less the substrate's.", "conduction_offset_eV": "The film's conduction edge less the substrate's.", "work_of_separation_J_per_m2": "The energy to part the interface into two relaxed slabs, with the film still strained.", "shortest_distance_across_A": "The shortest distance between an atom of the substrate and one of the film.", "interface_dipole_eV": "How far joining raises the film's levels against the substrate's, from where a common vacuum level puts them."}, "search": ["the learned potential PET-MAD, with D3's dispersion, relaxed 32 placings, and has a work of separation of 0.89 J/m² for this one", "RuAs₂ ends, before relaxing and in one cell of its face, in As, Ru at 0.8 Å, As at 1.7 Å", "HfO₂ ends, before relaxing and in one cell of its face, in O, Hf at 0.7 Å, O at 1.5 Å, O at 2.9 Å"], "other_endings": [], "bonding": "shortest distance across 2.25 Å (O–Ru, the film's atom first); contacts within 1.17 times their covalent radii and 0.7 Å of both atoms' shortest: O–Ru 3.1 per nm² at 2.25 Å, Hf–As 6.2 per nm² at 2.84–2.87 Å", "structure": {"cell_A": [[-5.983, 0.0, 0.0], [-2.992, -5.427, 0.0], [0.0, 0.0, 57.6]], "symbols": "As Ru As As Ru As As Ru As As Ru As As Ru As As Ru As As Ru As As Ru As As Ru As As Ru As As Ru As As Ru As As Ru As As Ru As As Ru As As Ru As O Hf O O Hf O O Hf O O Hf O O Hf O O Hf O O Hf O O Hf O O Hf O O Hf O O Hf O O Hf O O Hf O O Hf O O Hf O O Hf O O Hf O O Hf O O Hf O O Hf O O Hf O", "substrate_atoms": 48, "positions_from_the_learned_potential_A": [[-5.98, -0.9, 6.68], [-4.49, -2.64, 7.63], [-5.98, -4.47, 8.34], [-4.48, -1.78, 9.81], [-5.98, -5.42, 10.62], [-4.48, -3.65, 11.45], [-5.98, -0.93, 12.88], [-4.49, -2.71, 13.71], [-5.98, -4.5, 14.53], [-4.49, -1.79, 15.98], [-2.99, 0.0, 16.8], [-4.49, -3.64, 17.63], [-5.98, -0.93, 19.07], [-4.49, -2.71, 19.9], [-5.98, -4.5, 20.73], [-4.49, -1.79, 22.17], [-2.99, 0.0, 23.0], [-4.49, -3.64, 23.82], [-5.99, -0.93, 25.24], [-4.49, -2.7, 26.07], [-5.99, -4.48, 26.93], [-4.49, -1.7, 28.3], [-5.99, -5.35, 29.18], [-4.44, -3.58, 29.81], [-2.99, -0.9, 6.68], [-1.5, -2.64, 7.63], [-2.98, -4.47, 8.34], [-1.49, -1.78, 9.81], [-8.97, -5.42, 10.62], [-7.47, -3.65, 11.45], [-2.99, -0.93, 12.88], [-7.48, -2.71, 13.71], [-2.99, -4.5, 14.53], [-1.5, -1.79, 15.98], [0.0, 0.0, 16.8], [-7.48, -3.64, 17.63], [-2.99, -0.93, 19.07], [-7.48, -2.71, 19.9], [-2.99, -4.5, 20.73], [-1.5, -1.79, 22.17], [0.0, 0.0, 23.0], [-7.48, -3.64, 23.82], [-2.99, -0.92, 25.27], [-1.5, -2.71, 26.08], [-2.99, -4.52, 26.89], [-1.51, -1.75, 28.35], [-3.0, -5.39, 29.12], [-7.56, -3.59, 29.94], [-6.65, -4.62, 50.92], [-4.71, -1.0, 50.1], [-2.66, -1.0, 49.35], [-4.74, -1.0, 47.95], [-2.73, -1.0, 47.2], [-6.71, -4.62, 46.45], [-2.8, -1.0, 44.99], [-6.77, -4.62, 44.25], [-4.76, -1.0, 43.5], [-6.78, -4.62, 42.05], [-4.77, -1.0, 41.31], [-2.76, -1.0, 40.56], [-4.79, -1.0, 39.11], [-2.78, -1.0, 38.37], [-6.75, -4.62, 37.62], [-2.81, -0.97, 36.14], [-6.82, -4.65, 35.4], [-4.74, -1.11, 34.57], [-7.04, -4.6, 33.1], [-4.8, -1.03, 32.44], [-2.89, -0.94, 31.55], [-3.66, -2.81, 50.92], [-4.71, -4.62, 50.1], [-2.66, -4.62, 49.35], [-4.74, -4.62, 47.95], [-2.73, -4.62, 47.2], [-3.72, -2.81, 46.45], [-2.8, -4.62, 44.99], [-3.78, -2.81, 44.25], [-4.76, -4.62, 43.5], [-3.79, -2.81, 42.05], [-4.77, -4.62, 41.31], [-2.76, -4.62, 40.56], [-4.79, -4.62, 39.11], [-2.78, -4.62, 38.37], [-3.76, -2.81, 37.62], [-2.86, -4.67, 36.09], [-3.82, -2.85, 35.4], [-4.96, -4.43, 34.58], [-3.65, -3.01, 33.07], [-4.89, -4.63, 32.44], [-0.15, -0.05, 31.28], [-0.67, -1.0, 50.92], [-1.71, -2.81, 50.1], [-5.65, -2.81, 49.35], [-1.74, -2.81, 47.95], [-5.72, -2.81, 47.2], [-0.73, -1.0, 46.45], [-5.79, -2.81, 44.99], [-0.78, -1.0, 44.25], [-1.77, -2.81, 43.5], [-0.8, -1.0, 42.05], [-1.78, -2.81, 41.31], [-5.76, -2.81, 40.56], [-1.8, -2.81, 39.11], [-5.77, -2.81, 38.37], [-0.77, -1.0, 37.62], [-5.81, -2.78, 36.21], [-0.8, -1.07, 35.51], [-1.78, -2.82, 34.73], [-0.98, -0.87, 33.41], [-1.74, -2.59, 32.59], [-5.81, -2.75, 31.98]], "relaxed_positions_A": [[-5.98, -0.9, 6.68], [-4.49, -2.64, 7.63], [-5.98, -4.47, 8.34], [-4.48, -1.78, 9.81], [-5.98, -5.42, 10.62], [-4.48, -3.65, 11.45], [-5.98, -0.93, 12.88], [-4.49, -2.71, 13.71], [-5.98, -4.5, 14.53], [-4.49, -1.79, 15.98], [-2.99, 0.0, 16.8], [-4.49, -3.64, 17.63], [-5.98, -0.93, 19.07], [-4.49, -2.71, 19.9], [-5.98, -4.5, 20.73], [-4.49, -1.79, 22.17], [-2.99, 0.0, 23.0], [-4.49, -3.64, 23.82], [-5.99, -0.94, 25.25], [-4.49, -2.71, 26.08], [-5.99, -4.49, 26.94], [-4.5, -1.72, 28.33], [-5.99, -5.34, 29.14], [-4.44, -3.59, 29.88], [-2.99, -0.9, 6.68], [-1.5, -2.64, 7.63], [-2.98, -4.47, 8.34], [-1.49, -1.78, 9.81], [-8.97, -5.42, 10.62], [-7.47, -3.65, 11.45], [-2.99, -0.93, 12.88], [-7.48, -2.71, 13.71], [-2.99, -4.5, 14.53], [-1.5, -1.79, 15.98], [0.0, 0.0, 16.8], [-7.48, -3.64, 17.63], [-2.99, -0.93, 19.07], [-7.48, -2.71, 19.9], [-2.99, -4.5, 20.73], [-1.5, -1.79, 22.17], [0.0, 0.0, 23.0], [-7.48, -3.64, 23.82], [-2.99, -0.93, 25.28], [-1.5, -2.71, 26.09], [-3.0, -4.52, 26.89], [-1.51, -1.75, 28.35], [-3.01, -5.37, 29.09], [-7.56, -3.58, 29.95], [-6.64, -4.61, 50.99], [-4.69, -1.0, 50.17], [-2.65, -0.99, 49.43], [-4.72, -1.0, 48.02], [-2.72, -0.99, 47.27], [-6.7, -4.61, 46.53], [-2.78, -0.99, 45.06], [-6.75, -4.61, 44.32], [-4.74, -0.99, 43.58], [-6.77, -4.61, 42.12], [-4.76, -0.99, 41.38], [-2.75, -0.99, 40.63], [-4.78, -0.99, 39.18], [-2.76, -0.99, 38.44], [-6.74, -4.61, 37.69], [-2.8, -0.96, 36.22], [-6.82, -4.64, 35.43], [-4.74, -1.11, 34.65], [-7.05, -4.6, 33.2], [-4.8, -1.02, 32.51], [-2.89, -0.93, 31.63], [-3.65, -2.8, 50.99], [-4.69, -4.62, 50.17], [-2.65, -4.61, 49.43], [-4.72, -4.61, 48.02], [-2.72, -4.61, 47.27], [-3.71, -2.8, 46.53], [-2.78, -4.61, 45.06], [-3.76, -2.8, 44.32], [-4.74, -4.61, 43.58], [-3.78, -2.8, 42.12], [-4.76, -4.61, 41.38], [-2.75, -4.61, 40.63], [-4.78, -4.61, 39.18], [-2.76, -4.61, 38.44], [-3.75, -2.8, 37.69], [-2.85, -4.67, 36.17], [-3.81, -2.85, 35.45], [-4.95, -4.44, 34.67], [-3.62, -3.03, 33.17], [-4.87, -4.63, 32.49], [-0.15, -0.1, 31.33], [-0.65, -0.99, 50.99], [-1.7, -2.81, 50.17], [-5.64, -2.8, 49.43], [-1.73, -2.8, 48.02], [-5.71, -2.8, 47.27], [-0.71, -0.99, 46.53], [-5.77, -2.8, 45.06], [-0.77, -0.99, 44.32], [-1.75, -2.8, 43.58], [-0.79, -0.99, 42.12], [-1.77, -2.8, 41.38], [-5.74, -2.8, 40.63], [-1.78, -2.8, 39.18], [-5.76, -2.8, 38.44], [-0.76, -0.99, 37.69], [-5.79, -2.77, 36.29], [-0.8, -1.06, 35.56], [-1.76, -2.8, 34.81], [-0.98, -0.85, 33.48], [-1.73, -2.56, 32.63], [-5.8, -2.76, 32.13]], "largest_force_eV_per_A": 0.047}, "run_times": ["structure search with the learned potential PET-MAD and D3 (111 atoms): 272 s on 16 vCPUs (AMD EPYC).", "r²SCAN+rVV10 potentials and edges of a bulk crystal in our DFT code, 2 runs (3 to 6 atoms): 7 to 9 s each on 16 vCPUs (AMD EPYC, Intel Xeon).", "HSE06 band edges of a bulk crystal in our DFT code, 2 runs (3 to 6 atoms): 8 s each on 16 vCPUs (AMD EPYC, Intel Xeon).", "r²SCAN+rVV10 relaxation of a slab in our DFT code, 3 runs (48 to 111 atoms): 114 to 913 s each on 16 vCPUs (AMD EPYC).", "r²SCAN+rVV10 single point of a slab in our DFT code, 3 runs (48 to 111 atoms): 35 to 155 s each on 16 vCPUs (AMD EPYC)."]}